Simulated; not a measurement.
{"series": "Core-level shifts of the host's atoms around a guest on a site of In next to Hf on a site of In in bixbyite In₂O₃", "what_changes": "the guest and the charge, and with them at times the shape or the kind of site", "about": "These values are gathered from the members' own records, and the series may have further members that aren't given here. A pair of members is compared in the methods that have both. The methods disagree on it if two put it in opposite orders, each by more than any stated margin, and it's otherwise too close to tell if one is within that margin. Signs are counted likewise. A percentage is null where the mean size is within the margin. Agreement between methods doesn't show that they're right.", "quantities": [{"quantity": "the O 1s shift of any O that is bonded to H, or else of the defect's own O, or else of the one whose bonds it changes most, or if our count of bonds finds none, of the one within 5.5 Å that has the largest initial-state shift, against its own site in the perfect crystal (or, if it's on none, the mean of the sites), in eV", "methods_and_checks": ["Each is a ΔSCF shift in VASP, with a whole core hole, on r²SCAN's structure in a cell of 160 sites, and is positive for a higher binding energy. A small v is a vacancy. This method missed its lab check: r²SCAN's shifts of hosts' atoms were a mean 56% off those measured for the same bonds at surfaces, at interfaces and in films, mostly too large at charged defects and too small at neutral ones, and its shifts of guests were 89% off. That of Si–H in silicon had the wrong sign, and no metal's line was checked."], "members": [{"member": "Al_In–Hf_In(+1)", "note": "The O is on or near a site of its own, 2.0 Å from the nearest part of the defect, and has 1 Al at 2.05 Å, 1 Hf at 2.07 Å and 2 In at 2.30 to 2.32 Å. The site of In that holds Al is of kind 1 of 2, which has 6 O at 2.18 Å in the perfect crystal. The site of In that holds Hf is of kind 2 of 2, which has 6 O at 2.13 to 2.23 Å in the perfect crystal.", "r²SCAN": 0.41, "HSE06": 0.4, "PBEsol": 0.39}, {"member": "Ga_In–Hf_In(+1)", "note": "The O is on or near a site of its own, 2.1 Å from the nearest part of the defect, and has 1 Hf at 2.06 Å, 1 Ga at 2.13 Å and 2 In at 2.28 to 2.29 Å. The site of In that holds Ga is of kind 1 of 2, which has 6 O at 2.18 Å in the perfect crystal. The site of In that holds Hf is of kind 2 of 2, which has 6 O at 2.13 to 2.23 Å in the perfect crystal.", "r²SCAN": 0.41, "HSE06": 0.41, "PBEsol": 0.39}], "agreement": {"margin": 0.1, "all methods": {"on_each_member's_sign": {"agree": 2, "disagree": 0}, "on_each_pair's_order": {"agree": 0, "disagree": 0, "too_close_to_tell": 1}}, "HSE06 against r²SCAN": {"on_each_member's_sign": {"agree": 2, "disagree": 0}, "on_each_pair's_order": {"agree": 0, "disagree": 0, "too_close_to_tell": 1}, "mean_difference": -0.005, "mean_absolute_difference_as_percent_of_the_mean_size": 1.2, "mean_absolute_difference_in_changes_between_members_as_percent_of_their_mean_size": null}, "PBEsol against r²SCAN": {"on_each_member's_sign": {"agree": 2, "disagree": 0}, "on_each_pair's_order": {"agree": 0, "disagree": 0, "too_close_to_tell": 1}, "mean_difference": -0.02, "mean_absolute_difference_as_percent_of_the_mean_size": 4.9, "mean_absolute_difference_in_changes_between_members_as_percent_of_their_mean_size": null}}}]}